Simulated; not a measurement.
{"material": "P6₃cm YInO₃(10-10) on C2/c Lu₂SiO₅(10-1)", "family": "junctions of semiconductors and insulators", "design": {"substrate": "Lu2SiO5", "film": "YInO3", "fit": 1}, "method": "One abrupt interface between two stoichiometric slabs in vacuum, at 0 K, with the film strained to the substrate. Indices are on the axes of each space group's standard setting. Each crystal was relaxed beforehand in r²SCAN+rVV10 in VASP. The learned potential PET-MAD ranked its faces and endings, and with D3 chose the arrangement, and but for magnetic metals and some other magnets set the film's thinning and inner displacements and each slab's far face, which DFT holds as they are. r²SCAN+rVV10 in our DFT code (PAW, 480 eV, dipole correction) relaxed up to 6 Å on each side of the interface, and the same atoms of each slab alone, for up to three pairs of endings. The values are those of the pair with the highest work of separation less the cost of its two cuts, which is the potential's less what the bare slabs gain in DFT. Band edges are those of the unstrained bulk crystals in HSE06, plus any spin–orbit shift from r²SCAN in VASP, lined up by the atoms' potentials in each slab's middle, and followed to the interface along any field there.", "check_against_measurements": {"summary": "The valence offsets were compared with published measurements on 103 pairs, whatever face was measured, and the conduction offsets on 40, many of them derived from measured gaps. They were 0.91 and 0.93 eV off (root mean square). Half of the valence offsets were within 0.38 eV, but 19 missed by over 1 eV, and the worst by 3.9 eV. Sorted afterwards, those with a face that is said to be made neutral by a partly filled plane, or with a warning of a field, did no better than predicting no change, and those with a gap of over 6 eV were about 1.2 eV off. The work and the dipole are unchecked. About a fifth of the library was added after this comparison: most of its magnets, ordered alloys and semimetals, every crystal of over 24 atoms, and those with Pr, Nd or a noble gas.", "properties": {"valence offset": {"bar": "missed, with a mean error in a change of 0.92 eV, against a bar of 0.35 and 1.76 for predicting no change", "least_change_taken_as_resolved": "0.95 eV"}, "conduction offset": {"bar": "missed, with a mean error in a change of 0.70 eV, against a bar of 0.35 and 1.42 for predicting no change", "least_change_taken_as_resolved": "0.95 eV"}}}, "known_limit": "Where our DFT code holds a lanthanide's 4f shell in the core, it uses pslibrary's PAW files with an added f projector. That projector was set by agreement with VASP, so a repeat in VASP isn't wholly independent.", "warnings": ["The 4f electrons of Lu are held in the core, as for a trivalent atom, by pslibrary's PAW files with an added f projector that was set by agreement with VASP.", "Only those faces of Lu₂SiO₅ that have small cells were tried, so it may have one of lower energy.", "Only those faces of YInO₃ that have small cells were tried, so it may have one of lower energy.", "Nothing tests how far the two crystals would react in time, or whether this interface could be grown. Other faces, endings or oxygen contents can give very different values."], "substrate": {"formula": "Lu2SiO5", "space_group": "C2/c", "lattice_lengths_A": [14.141, 6.564, 10.09], "face": "(10-1)", "cells_in_the_ending": 1, "outer_planes_before_relaxing": "O₄, Lu₂ at 0.4 Å, Si₂O₂ at 1.0 Å, Lu₂O₂ at 1.7 Å", "on_the_relaxed_bare_face": "each element's outermost atom lies at a depth of 0.0 Å for O, 0.7 Å for Lu and 0.9 Å for Si", "hse06_gap_eV": 6.52, "r2scan_rvv10_gap_without_spin_orbit_coupling_eV": 5.37, "spin_orbit_coupling_included": true, "bare_ionisation_energy_eV": 8.35, "bare_electron_affinity_eV": 1.84}, "film": {"formula": "YInO3", "space_group": "P6_3cm", "lattice_lengths_A": [6.275, 6.275, 12.263], "face": "(10-10)", "cells_in_the_ending": 1, "outer_planes_before_relaxing": "Y₂In₂O₄, O₂ at 0.3 Å, Y₂In₂O₆ at 2.0 Å", "on_the_relaxed_bare_face": "each element's outermost atom lies at a depth of 0.0 Å for O, 0.2 Å for In and 0.3 Å for Y", "note": "The lattice lengths are the unstrained crystal's, and the bare levels the strained film's.", "hse06_gap_eV": 3.57, "r2scan_rvv10_gap_without_spin_orbit_coupling_eV": 2.59, "spin_orbit_coupling_included": true, "bare_ionisation_energy_eV": 6.49, "bare_electron_affinity_eV": 2.91}, "fit": "1 cell of YInO₃(10-10) on 1 of Lu₂SiO₅(10-1), with [1-210] along [010], in 80.4 Å² and 248 atoms; the film is strained by +4.6% and −0.1% in the plane and −2.1% along its normal", "values": {"valence_offset_eV": 0.24, "conduction_offset_eV": -2.7, "work_of_separation_J_per_m2": 2.31, "shortest_distance_across_A": 2.14, "interface_dipole_eV": -1.63, "alignment": "straddling (type I), with the lower conduction edge in YInO₃ and the higher valence edge in YInO₃"}, "standard_errors": {"work_of_separation_J_per_m2": 0.01, "valence_offset_eV": 0.02, "conduction_offset_eV": 0.02, "shortest_distance_across_A": 0.01}, "definitions": {"valence_offset_eV": "The film's valence edge less the substrate's.", "conduction_offset_eV": "The film's conduction edge less the substrate's.", "work_of_separation_J_per_m2": "The energy to part the interface into two relaxed slabs, with the film still strained.", "shortest_distance_across_A": "The shortest distance between an atom of the substrate and one of the film.", "interface_dipole_eV": "How far joining raises the film's levels against the substrate's, from where a common vacuum level puts them.", "standard_errors": "Rough allowances for tied endings, a field in a slab, charge in r²SCAN's bands or a semimetal's gap on the k-mesh. They aren't statistical, and leave out the method's own error."}, "search": ["the learned potential PET-MAD, with D3's dispersion, relaxed 48 placings of 3 pairs of endings, and has a work of separation of 2.29 J/m² for this one", "Lu₂SiO₅ ends, before relaxing and in one cell of its face, in O₄, Lu₂ at 0.4 Å, Si₂O₂ at 1.0 Å, Lu₂O₂ at 1.7 Å", "YInO₃ ends, before relaxing and in one cell of its face, in Y₂In₂O₄, O₂ at 0.3 Å, Y₂In₂O₆ at 2.0 Å"], "other_endings": ["in the same DFT with YInO₃ ending in Y₂In₂O₄, O₂ at 0.3 Å, Y₂In₂O₄ at 1.9 Å, O₂ at 2.1 Å, which ranks 0.01 J/m² behind: valence offset +0.24 eV, conduction offset −2.70 eV, dipole −1.62 eV and work of separation 2.31 J/m², with a bare ionisation energy of 6.49 eV for YInO₃ and O–Lu nearest across (its joined cell's furthest atom, of O, moved 0.34 Å)", "in the same DFT with YInO₃ ending in Y₂In₂O₆, Y₂In₂O₄ at 1.8 Å, O₂ at 2.0 Å, which ranks 0.02 J/m² behind: valence offset +0.27 eV, conduction offset −2.67 eV, dipole −1.63 eV and work of separation 2.30 J/m², with a bare ionisation energy of 6.45 eV for YInO₃ and O–Lu nearest across (its joined cell's furthest atom, of O, moved 0.42 Å)", "another pair of endings ties with the first, in this ranking or in the potential's alone, so its values could have come first"], "bonding": "shortest distance across 2.14 Å (O–Lu, the film's atom first); contacts within 1.17 times their covalent radii and 0.7 Å of both atoms' shortest: O–Lu 7.5 per nm² at 2.14–2.57 Å, In–O 2.5 per nm² at 2.17 Å, Y–O 5.0 per nm² at 2.26–2.38 Å", "structure": {"cell_A": [[6.564, 0.0, 0.0], [0.0, 12.253, 0.0], [0.0, 0.0, 53.76]], "symbols": "O O O O Lu Lu O O Si Si Lu Lu O O O O O O O O Lu Lu Si Si O O Lu Lu O O O O O O O O Lu Lu O O Si Si Lu Lu O O O O O O O O Lu Lu Si Si O O Lu Lu O O O O O O O O Lu Lu O O Si Si Lu Lu O O O O O O O O Lu Lu Si Si O O Lu Lu O O O O O O O O Lu Lu O O Si Si Lu Lu O O O O O O O O Lu Lu Si Si O O Lu Lu O O O O O O Y Y In In O O O O Y Y In In O O O O O O O O Y Y In In O O O O O O Y Y In In O O O O Y Y In In O O O O O O O O Y Y In In O O O O O O Y Y In In O O O O Y Y In In O O O O O O O O Y Y O O In In O O O O Y Y In In O O O O Y Y In In O O O O O O O O Y Y In In O O O O", "substrate_atoms": 128, "positions_from_the_learned_potential_A": [[1.58, 6.61, 7.05], [1.71, 0.48, 7.05], [0.46, 9.15, 6.89], [2.83, 3.03, 6.9], [1.61, 4.59, 7.63], [1.67, 10.71, 7.63], [3.7, 10.24, 7.85], [6.14, 4.11, 7.85], [0.77, 7.82, 7.74], [2.51, 1.69, 7.75], [5.84, 2.13, 8.61], [4.0, 8.26, 8.61], [1.8, 8.42, 8.92], [1.48, 2.29, 8.92], [3.86, 1.16, 8.55], [5.99, 7.29, 8.54], [6.16, 12.23, 9.28], [3.68, 6.1, 9.28], [1.34, 5.07, 9.79], [1.95, 11.19, 9.79], [4.14, 11.43, 9.61], [5.71, 5.31, 9.6], [2.68, 5.7, 10.49], [0.6, 11.82, 10.49], [5.82, 3.16, 10.43], [4.02, 9.29, 10.43], [1.67, 9.03, 11.0], [1.62, 2.9, 11.0], [3.26, 4.39, 11.25], [0.02, 10.52, 11.25], [2.35, 6.93, 11.46], [0.93, 0.8, 11.46], [4.24, 11.74, 11.89], [5.61, 5.61, 11.89], [3.31, 1.99, 12.17], [6.53, 8.12, 12.17], [4.88, 9.61, 12.38], [4.96, 3.48, 12.38], [0.64, 3.15, 12.87], [2.64, 9.28, 12.87], [3.89, 0.68, 12.92], [5.96, 6.81, 12.92], [2.46, 7.18, 13.63], [0.82, 1.05, 13.63], [5.2, 1.28, 13.71], [4.65, 7.41, 13.71], [0.47, 6.33, 14.04], [2.81, 0.2, 14.04], [2.81, 5.1, 14.27], [0.47, 11.23, 14.27], [4.65, 10.15, 14.6], [5.2, 4.02, 14.6], [0.82, 4.25, 14.68], [2.46, 10.38, 14.68], [5.96, 10.75, 15.39], [3.89, 4.62, 15.39], [2.64, 8.28, 15.44], [0.64, 2.15, 15.44], [4.96, 1.82, 15.93], [4.88, 7.95, 15.93], [6.53, 9.43, 16.14], [3.32, 3.3, 16.14], [5.58, 11.97, 16.38], [4.26, 5.84, 16.38], [0.98, 4.53, 16.86], [2.3, 10.66, 16.86], [0.04, 7.07, 17.1], [3.24, 0.94, 17.1], [1.6, 2.42, 17.31], [1.68, 8.55, 17.31], [3.93, 8.22, 17.8], [5.92, 2.09, 17.8], [0.61, 5.74, 17.85], [2.67, 11.87, 17.85], [5.75, 12.24, 18.56], [4.1, 6.12, 18.56], [1.92, 6.35, 18.64], [1.36, 0.22, 18.64], [3.75, 11.4, 18.97], [6.09, 5.27, 18.97], [6.09, 10.16, 19.2], [3.75, 4.04, 19.2], [1.36, 2.96, 19.53], [1.92, 9.09, 19.53], [4.1, 9.32, 19.61], [5.75, 3.19, 19.61], [2.67, 3.56, 20.32], [0.61, 9.69, 20.32], [5.92, 1.09, 20.37], [3.93, 7.22, 20.37], [1.67, 6.9, 20.87], [1.62, 0.77, 20.87], [3.28, 2.23, 21.03], [0.01, 8.36, 21.03], [2.3, 4.78, 21.3], [0.98, 10.91, 21.3], [4.24, 9.61, 21.82], [5.61, 3.49, 21.82], [3.25, 12.12, 22.15], [0.04, 6.0, 22.15], [4.87, 7.49, 22.28], [4.98, 1.36, 22.28], [0.7, 1.1, 22.78], [2.59, 7.22, 22.78], [3.89, 10.8, 22.85], [5.96, 4.67, 22.85], [2.4, 5.1, 23.5], [0.89, 11.22, 23.5], [5.22, 11.47, 23.53], [4.63, 5.34, 23.53], [0.42, 4.18, 24.02], [2.86, 10.3, 24.02], [2.91, 3.03, 23.98], [0.38, 9.16, 23.98], [4.56, 8.03, 24.49], [5.29, 1.9, 24.49], [0.99, 2.08, 24.65], [2.29, 8.21, 24.65], [5.94, 8.63, 25.13], [3.91, 2.51, 25.13], [2.63, 6.12, 25.36], [0.65, 12.24, 25.36], [5.0, 12.03, 25.78], [4.85, 5.9, 25.79], [0.13, 7.29, 25.66], [3.16, 1.17, 25.66], [5.55, 9.79, 26.19], [4.3, 3.66, 26.19], [0.17, 11.3, 46.87], [3.12, 5.17, 46.87], [4.87, 6.53, 46.6], [4.99, 0.41, 46.6], [0.26, 9.28, 46.66], [3.04, 3.16, 46.66], [4.77, 8.82, 46.8], [5.09, 2.69, 46.81], [0.53, 7.27, 46.69], [2.76, 1.14, 46.69], [1.65, 12.16, 45.13], [1.64, 6.03, 45.13], [6.09, 3.21, 45.06], [3.77, 9.34, 45.06], [1.61, 3.6, 45.04], [1.68, 9.73, 45.04], [6.26, 1.07, 44.94], [3.6, 7.2, 44.94], [5.87, 5.31, 45.05], [3.99, 11.44, 45.05], [2.68, 1.1, 43.41], [0.62, 7.23, 43.41], [4.91, 0.33, 43.21], [4.94, 6.45, 43.21], [2.75, 3.2, 43.25], [0.55, 9.33, 43.25], [4.89, 2.88, 43.29], [4.97, 9.0, 43.29], [2.84, 5.27, 43.1], [0.46, 11.4, 43.1], [3.73, 11.39, 41.64], [6.12, 5.26, 41.63], [1.66, 6.46, 41.49], [1.63, 0.33, 41.49], [3.84, 9.31, 41.49], [6.02, 3.19, 41.49], [1.71, 8.98, 41.49], [1.58, 2.86, 41.49], [3.91, 7.22, 41.34], [5.95, 1.1, 41.34], [4.92, 12.12, 39.71], [4.93, 6.0, 39.71], [2.74, 3.19, 39.71], [0.56, 9.32, 39.71], [4.86, 3.56, 39.71], [4.99, 9.69, 39.72], [2.93, 1.1, 39.72], [0.36, 7.23, 39.71], [2.57, 5.27, 39.71], [0.73, 11.39, 39.71], [5.95, 1.1, 38.09], [3.91, 7.22, 38.08], [1.63, 0.33, 37.94], [1.66, 6.46, 37.94], [6.02, 3.19, 37.94], [3.84, 9.31, 37.94], [1.58, 2.86, 37.94], [1.71, 8.98, 37.94], [6.12, 5.26, 37.79], [3.73, 11.39, 37.79], [0.45, 11.39, 36.32], [2.84, 5.26, 36.32], [4.94, 6.46, 36.17], [4.91, 0.33, 36.17], [0.56, 9.31, 36.17], [2.74, 3.19, 36.17], [4.99, 8.98, 36.17], [4.86, 2.86, 36.17], [0.62, 7.22, 36.03], [2.67, 1.1, 36.03], [1.64, 12.12, 34.4], [1.65, 6.0, 34.4], [6.02, 3.19, 34.4], [3.84, 9.32, 34.4], [1.58, 3.56, 34.4], [1.71, 9.69, 34.4], [6.21, 1.1, 34.4], [3.64, 7.23, 34.4], [5.85, 5.27, 34.4], [4.01, 11.39, 34.4], [2.67, 1.1, 32.77], [0.62, 7.22, 32.77], [4.91, 0.33, 32.62], [4.94, 6.46, 32.62], [4.86, 2.86, 32.63], [4.99, 8.98, 32.62], [2.74, 3.19, 32.62], [0.56, 9.31, 32.62], [2.84, 5.26, 32.48], [0.45, 11.39, 32.48], [3.7, 11.4, 31.03], [6.16, 5.28, 31.02], [1.66, 6.45, 30.87], [1.63, 0.33, 30.87], [3.81, 9.31, 30.9], [6.04, 3.18, 30.9], [1.7, 8.99, 30.81], [1.59, 2.86, 30.8], [3.88, 7.2, 30.71], [5.97, 1.07, 30.71], [4.89, 12.09, 29.16], [4.96, 5.96, 29.16], [2.66, 3.17, 28.91], [0.63, 9.3, 28.91], [4.8, 3.54, 29.21], [5.06, 9.67, 29.21], [2.92, 1.11, 29.09], [0.38, 7.23, 29.09], [2.55, 5.24, 29.0], [0.75, 11.37, 29.0], [5.72, 0.98, 27.42], [4.14, 7.11, 27.42], [1.73, 0.27, 27.34], [1.56, 6.4, 27.34], [5.93, 3.08, 27.5], [3.92, 9.2, 27.5], [1.38, 2.64, 27.13], [1.91, 8.77, 27.13], [6.23, 5.16, 27.35], [3.63, 11.29, 27.35]], "relaxed_positions_A": [[1.58, 6.61, 7.05], [1.71, 0.48, 7.05], [0.46, 9.15, 6.89], [2.83, 3.03, 6.9], [1.61, 4.59, 7.63], [1.67, 10.71, 7.63], [3.7, 10.24, 7.85], [6.14, 4.11, 7.85], [0.77, 7.82, 7.74], [2.51, 1.69, 7.75], [5.84, 2.13, 8.61], [4.0, 8.26, 8.61], [1.8, 8.42, 8.92], [1.48, 2.29, 8.92], [3.86, 1.16, 8.55], [5.99, 7.29, 8.54], [6.16, 12.23, 9.28], [3.68, 6.1, 9.28], [1.34, 5.07, 9.79], [1.95, 11.19, 9.79], [4.14, 11.43, 9.61], [5.71, 5.31, 9.6], [2.68, 5.7, 10.49], [0.6, 11.82, 10.49], [5.82, 3.16, 10.43], [4.02, 9.29, 10.43], [1.67, 9.03, 11.0], [1.62, 2.9, 11.0], [3.26, 4.39, 11.25], [0.02, 10.52, 11.25], [2.35, 6.93, 11.46], [0.93, 0.8, 11.46], [4.24, 11.74, 11.89], [5.61, 5.61, 11.89], [3.31, 1.99, 12.17], [6.53, 8.12, 12.17], [4.88, 9.61, 12.38], [4.96, 3.48, 12.38], [0.64, 3.15, 12.87], [2.64, 9.28, 12.87], [3.89, 0.68, 12.92], [5.96, 6.81, 12.92], [2.46, 7.18, 13.63], [0.82, 1.05, 13.63], [5.2, 1.28, 13.71], [4.65, 7.41, 13.71], [0.47, 6.33, 14.04], [2.81, 0.2, 14.04], [2.81, 5.1, 14.27], [0.47, 11.23, 14.27], [4.65, 10.15, 14.6], [5.2, 4.02, 14.6], [0.82, 4.25, 14.68], [2.46, 10.38, 14.68], [5.96, 10.75, 15.39], [3.89, 4.62, 15.39], [2.64, 8.28, 15.44], [0.64, 2.15, 15.44], [4.96, 1.82, 15.93], [4.88, 7.95, 15.93], [6.53, 9.43, 16.14], [3.32, 3.3, 16.14], [5.58, 11.97, 16.38], [4.26, 5.84, 16.38], [0.98, 4.53, 16.86], [2.3, 10.66, 16.86], [0.04, 7.07, 17.1], [3.24, 0.94, 17.1], [1.6, 2.42, 17.31], [1.68, 8.55, 17.31], [3.93, 8.22, 17.8], [5.92, 2.09, 17.8], [0.61, 5.74, 17.85], [2.67, 11.87, 17.85], [5.75, 12.24, 18.56], [4.1, 6.12, 18.56], [1.92, 6.35, 18.64], [1.36, 0.22, 18.64], [3.75, 11.4, 18.97], [6.09, 5.27, 18.97], [6.09, 10.16, 19.2], [3.75, 4.04, 19.2], [1.36, 2.96, 19.53], [1.92, 9.09, 19.53], [4.1, 9.32, 19.61], [5.75, 3.19, 19.61], [2.67, 3.56, 20.32], [0.61, 9.69, 20.32], [5.92, 1.09, 20.37], [3.93, 7.22, 20.37], [1.67, 6.9, 20.85], [1.61, 0.77, 20.85], [3.27, 2.23, 21.04], [0.02, 8.36, 21.04], [2.3, 4.79, 21.29], [0.98, 10.92, 21.29], [4.25, 9.61, 21.8], [5.6, 3.48, 21.8], [3.26, 12.14, 22.09], [0.02, 6.01, 22.09], [4.87, 7.49, 22.25], [4.98, 1.36, 22.25], [0.69, 1.08, 22.74], [2.59, 7.21, 22.74], [3.88, 10.81, 22.81], [5.96, 4.68, 22.81], [2.41, 5.11, 23.46], [0.87, 11.23, 23.46], [5.22, 11.48, 23.51], [4.63, 5.35, 23.51], [0.45, 4.18, 23.96], [2.83, 10.31, 23.96], [2.9, 3.05, 23.94], [0.39, 9.18, 23.93], [4.54, 8.05, 24.44], [5.31, 1.93, 24.44], [0.99, 2.09, 24.56], [2.29, 8.21, 24.56], [5.93, 8.65, 25.07], [3.92, 2.52, 25.07], [2.64, 6.15, 25.3], [0.64, 12.28, 25.3], [5.01, 12.06, 25.72], [4.84, 5.93, 25.72], [0.09, 7.29, 25.6], [3.19, 1.16, 25.6], [5.56, 9.82, 26.13], [4.29, 3.69, 26.13], [0.17, 11.3, 46.79], [3.12, 5.17, 46.79], [4.86, 6.53, 46.52], [4.99, 0.41, 46.52], [0.25, 9.28, 46.58], [3.03, 3.16, 46.58], [4.77, 8.82, 46.73], [5.08, 2.69, 46.73], [0.53, 7.27, 46.62], [2.76, 1.14, 46.62], [1.65, 12.16, 45.05], [1.64, 6.03, 45.05], [6.08, 3.21, 44.98], [3.77, 9.34, 44.98], [1.61, 3.6, 44.97], [1.67, 9.73, 44.97], [6.25, 1.07, 44.87], [3.6, 7.2, 44.87], [5.86, 5.31, 44.97], [3.99, 11.44, 44.97], [2.67, 1.1, 43.34], [0.61, 7.23, 43.33], [4.91, 0.33, 43.13], [4.94, 6.45, 43.13], [2.74, 3.2, 43.17], [0.54, 9.33, 43.17], [4.89, 2.88, 43.21], [4.96, 9.0, 43.21], [2.83, 5.27, 43.02], [0.46, 11.4, 43.02], [3.73, 11.39, 41.56], [6.12, 5.26, 41.56], [1.66, 6.46, 41.41], [1.63, 0.33, 41.41], [3.83, 9.31, 41.41], [6.02, 3.19, 41.41], [1.71, 8.98, 41.41], [1.58, 2.86, 41.41], [3.9, 7.22, 41.27], [5.95, 1.1, 41.27], [4.92, 12.12, 39.64], [4.93, 6.0, 39.64], [2.73, 3.19, 39.64], [0.55, 9.32, 39.64], [4.86, 3.56, 39.64], [4.99, 9.69, 39.64], [2.93, 1.1, 39.64], [0.36, 7.23, 39.64], [2.56, 5.27, 39.64], [0.72, 11.39, 39.64], [5.95, 1.1, 38.01], [3.9, 7.22, 38.01], [1.63, 0.33, 37.86], [1.66, 6.46, 37.86], [6.02, 3.19, 37.86], [3.84, 9.31, 37.86], [1.58, 2.86, 37.87], [1.71, 8.98, 37.87], [6.12, 5.26, 37.72], [3.73, 11.39, 37.72], [0.45, 11.39, 36.24], [2.84, 5.26, 36.24], [4.94, 6.46, 36.09], [4.91, 0.33, 36.09], [0.55, 9.31, 36.09], [2.73, 3.19, 36.09], [4.99, 8.98, 36.09], [4.86, 2.86, 36.09], [0.62, 7.22, 35.95], [2.67, 1.1, 35.95], [1.64, 12.12, 34.32], [1.65, 6.0, 34.32], [6.01, 3.19, 34.32], [3.83, 9.32, 34.32], [1.58, 3.56, 34.32], [1.71, 9.69, 34.32], [6.21, 1.1, 34.32], [3.64, 7.23, 34.32], [5.85, 5.27, 34.32], [4.0, 11.39, 34.32], [2.67, 1.1, 32.69], [0.62, 7.22, 32.69], [4.91, 0.33, 32.55], [4.94, 6.46, 32.55], [4.86, 2.86, 32.55], [4.99, 8.98, 32.55], [2.73, 3.19, 32.55], [0.55, 9.31, 32.55], [2.84, 5.26, 32.4], [0.45, 11.39, 32.4], [3.69, 11.41, 30.96], [6.16, 5.28, 30.96], [1.66, 6.45, 30.78], [1.63, 0.32, 30.78], [3.81, 9.31, 30.82], [6.04, 3.19, 30.82], [1.7, 8.99, 30.73], [1.59, 2.86, 30.73], [3.88, 7.2, 30.64], [5.97, 1.07, 30.65], [4.89, 12.1, 29.09], [4.96, 5.97, 29.09], [2.66, 3.17, 28.82], [0.63, 9.3, 28.82], [4.79, 3.56, 29.14], [5.06, 9.68, 29.14], [2.91, 1.11, 29.02], [0.37, 7.24, 29.02], [2.54, 5.25, 28.93], [0.75, 11.37, 28.93], [5.71, 0.99, 27.36], [4.14, 7.12, 27.36], [1.74, 0.27, 27.26], [1.55, 6.4, 27.26], [5.93, 3.08, 27.42], [3.92, 9.21, 27.42], [1.38, 2.64, 27.04], [1.9, 8.76, 27.04], [6.21, 5.17, 27.27], [3.64, 11.3, 27.27]], "largest_force_eV_per_A": 0.075}, "run_times": ["structure search with the learned potential PET-MAD and D3 (248 atoms): 604 s on 16 vCPUs (Intel Xeon).", "r²SCAN+rVV10 potentials and edges of a bulk crystal in our DFT code (32 atoms): 26 s on 16 vCPUs (AMD EPYC).", "HSE06 band edges of a bulk crystal in our DFT code (32 atoms): 62 s on 60 vCPUs (AMD EPYC).", "r²SCAN+rVV10 potentials and edges of a bulk crystal in our DFT code (30 atoms): 14 s on 16 vCPUs (Intel Xeon).", "HSE06 band edges of a bulk crystal in our DFT code (30 atoms): 16 s on 60 vCPUs (AMD EPYC).", "r²SCAN+rVV10 relaxation of a slab in our DFT code, 7 runs (128 to 248 atoms): 1,209 to 7,117 s each on 16 vCPUs (Intel Xeon).", "r²SCAN+rVV10 single point of a slab in our DFT code, 4 runs (128 to 248 atoms): 471 to 2,145 s each on 16 vCPUs (Intel Xeon).", "r²SCAN+rVV10 relaxation of a slab in our DFT code, 3 runs (120 atoms): 184 to 451 s each on 16 vCPUs (Intel Xeon).", "r²SCAN+rVV10 single point of a slab in our DFT code, 3 runs (120 atoms): 129 to 178 s each on 16 vCPUs (Intel Xeon)."]}